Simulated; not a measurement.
{"formula": "Cu3Cr9Se16", "space_group": "R3m", "property": "Bader charges", "method": {"name": "r²SCAN, with Bader's analysis of the density", "program": "our DFT code", "known_error": "In our tests on over 100 crystals, our DFT code's and VASP's mean charges of an element differed by 0.01 e in the median, and by about 0.3 e at most, in perchlorates, where our DFT code's match a calculation with all the electrons."}, "notes": ["Sites are numbered by element in the order of the structure's list, and are given only where an element's atoms differ by 0.05 e or more.", "A Bader charge is not an oxidation state: in a salt it's usually smaller, and in an alloy it also counts how the atoms share the space.", "Our own script averages the atoms' charges, and gives any maximum of the density on a bond between two like atoms of a non-metal or metalloid to those atoms.", "Electrons between the atoms, as in an electride, count as an atom's unless the density has a maximum there.", "The remaining notes are on the crystal's structure and ground state.", "Without a U, r²SCAN can turn an insulating sulfide or selenide with moments into a metal, as r²SCAN did GaV₄S₈ in our tests, though most such metals had no gap in HSE06 either.", "r²SCAN can give a metal moments that are too large, or that the real one lacks, and can choose the wrong order."], "values": {"mean_charges_e": {"Cu": 0.5, "Cr": 1.23, "Se": -0.79}, "charges_of_unlike_sites_e": {"Cr1": 1.24, "Cr2": 1.15, "Cr3": 1.24, "Cr4": 1.24, "Cr5": 1.24, "Se1": -0.77, "Se2": -0.75, "Se3": -0.84, "Se4": -0.79, "Se5": -0.85, "Se6": -0.76, "Se7": -0.77, "Se8": -0.76}, "mean_basin_volumes_Å3": {"Cu": 15.0, "Cr": 11.0, "Se": 26.4}}, "structure": {"cell": {"a": 7.373, "c": 36.157}, "sites": [["Cu", "3a", 0, 0, 0], ["Cu", "3a", 0, 0, 0.1251], ["Cu", "3a", 0, 0, 0.5004], ["Cr", "3a", 0, 0, 0.3145], ["Cr", "3a", 0, 0, 0.6253], ["Cr", "3a", 0, 0, 0.8122], ["Cr", "9b", 0.165, 0.835, 0.3967], ["Cr", "9b", 0.1646, 0.8354, 0.8948], ["Se", "3a", 0, 0, 0.1911], ["Se", "3a", 0, 0, 0.4346], ["Se", "3a", 0, 0, 0.6922], ["Se", "3a", 0, 0, 0.9336], ["Se", "9b", 0.1548, 0.8452, 0.2696], ["Se", "9b", 0.1572, 0.8428, 0.7698], ["Se", "9b", 0.1762, 0.8238, 0.0227], ["Se", "9b", 0.1765, 0.8235, 0.5217]], "relaxed_in": "r²SCAN", "starting_structure": "a guess, made by putting other elements into another crystal's structure, and relaxing or resizing it with learned potentials"}, "ground_state": {"method": "r²SCAN", "program": "our DFT code", "energy_above_hull_meV_per_atom": 8, "magnetic_order": "ferromagnetic"}, "run_times": {"this_property": ["Our DFT code, r²SCAN single point with Bader charges (28 atoms, 196 k-points, spin-polarised): 4.4 min on 16 vCPUs (Intel Xeon)."]}}